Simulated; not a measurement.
{"formula": "PtRh2S4", "space_group": "Fd-3m", "property": "plasma frequency and Fermi velocity", "method": {"name": "r²SCAN", "program": "The DFT code and BoltzTraP2 26.3.1", "known_error": "In our tests on 28 metals, its plasma frequencies missed the measured ones by 13% in the median and were mostly too high, most of all in the magnets Fe and FeSn, at 1.7 and 2.6 times the measured."}, "notes": ["BoltzTraP2 interpolated the bands from 220 irreducible k-points. The sums over the Fermi surface are at 300 K, without spin–orbit coupling. The plasma frequency is Drude's, unscreened. All electrons are taken to have one mean free path λ, which isn't calculated. Correlations that make electrons heavier are left out."], "values": {"plasma_frequency_eV": 3.14, "rms_fermi_velocity_1e5_m_per_s": 3.53, "resistivity_times_mean_free_path_1e-16_ohm_m2": 19.9}, "structure": {"origin_choice": 2, "cell": {"a": 9.865}, "sites": [["Pt", "8a", 0.125, 0.125, 0.125], ["Rh", "16d", 0.5, 0.5, 0.5], ["S", "32e", 0.2602, 0.2602, 0.2602]], "relaxed_in": "r²SCAN", "starting_structure": "a guess, made by putting other elements into another crystal's structure, and relaxing or resizing it with learned potentials"}, "ground_state": {"method": "r²SCAN", "program": "dft", "energy_above_hull_meV_per_atom": 86, "magnetic_order": "none"}, "notes_on_the_results": {"notes": ["On their own k-mesh, these sums have 0.52 states per eV and atom at the Fermi level."]}, "run_times": {"this_property": ["r²SCAN single point with band energies, 2 runs (14 atoms, 6×6×6 k-mesh): 16 s (bands at 20 k-points) and 21 s (bands at 45 k-points) on 4 vCPUs (AMD EPYC).", "r²SCAN single point with band energies, 5 runs (14 atoms, 6×6×6 k-mesh): from 9 s (bands at 84 k-points) to 26 s (bands at 320 k-points) on 16 vCPUs (AMD EPYC), summing to 98 s.", "BoltzTraP2, band interpolation and Boltzmann transport, 4 runs (14 atoms, 6 bands): from 4 s (20 irreducible k-points) to 5 s (220 irreducible k-points) on 4 vCPUs (Intel Xeon), summing to 17 s.", "Together these used 30 vCPU-minutes."]}}